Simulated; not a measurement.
{"formula": "Ta11Ru", "space_group": "Immm", "property": "orbital make-up of the electronic states", "method": {"name": "r²SCAN, with Löwdin's projections of the states", "program": "our DFT code", "known_error": "In our tests on 61 crystals, our DFT code and VASP agreed within 0.05 eV on a centre and 1 point on a share nine times in ten, but another choice of orbitals often changes a share by 10 to 60% of itself, and typically moves a centre by 0.1 eV, or by 0.3 for an early metal's d and 0.7 for a metal's p."}, "notes": ["Our DFT code projects the states on free atoms' orbitals, made orthogonal by Löwdin's method, and our own script averages over energy, so counts and shares are approximate.", "A shell's centre is the mean energy of the middle 80% of its filled states, over all its element's atoms, and its marks are the means around their 10% and 90% points. Its count includes its share of the bonds, so a formally empty shell has one too.", "Energies are from the Fermi level, and states are counted down to −12 eV, or −17 for Ta 5d. A shell may have gaps between its marks, so its centre is a mean and needn't be a level. Weight in a distant band can pull a mark far out, and the centre too.", "Densities of states are of both spins, and are converged to about 5%, except beside narrow peaks and in dips. Those at the Fermi level are averaged over about 0.1 eV, so beside a steep edge they take in its tail.", "The rest of the states lies in shells that aren't named, such as most elements' outer s, or in no orbital, as between the atoms. Most metals' empty p shells aren't projected on, so their neighbours' counts and shares take in part of that weight.", "These states are calculated without spin–orbit coupling, which would split Ta 5d."], "structure": {"cell": {"a": 4.637, "b": 6.578, "c": 13.833}, "sites": [["Ta", "2a", 0, 0, 0], ["Ta", "4h", 0, 0.2419, 0.5], ["Ta", "4i", 0, 0, 0.3296], ["Ta", "4j", 0.5, 0, 0.1642], ["Ta", "8l", 0, 0.254, 0.1635], ["Ru", "2d", 0.5, 0, 0.5]], "relaxed_in": "r²SCAN", "starting_structure": "a guess, made by putting other elements into another crystal's structure, and relaxing or resizing it with learned potentials"}, "values": {"filled_shells": {"Ta 5d": {"electrons_per_atom": 4.0, "centre_eV": -1.87, "lower_mark_eV": -4.0, "upper_mark_eV": -0.4}, "Ru 4d": {"electrons_per_atom": 7.2, "centre_eV": -2.78, "lower_mark_eV": -4.2, "upper_mark_eV": -1.2}}, "states_at_the_fermi_level_per_eV_per_atom": 0.98, "mean_states_per_eV_per_atom_in_ranges_from_the_fermi_level": {"−1.5 to 0 eV": 1.31, "−0.3 to 0 eV": 1.16, "0 to 0.3 eV": 0.86, "0 to 1.5 eV": 0.6}, "shares_at_the_fermi_level_percent": {"Ta 5d": 82, "Ru 4d": 4, "the rest": 15}, "states_at_the_fermi_level_per_eV_per_atom_of_its_element": {"Ta 5d": 0.87, "Ru 4d": 0.41}}, "ground_state": {"method": "r²SCAN", "program": "our DFT code", "energy_above_hull_meV_per_atom": 17, "magnetic_order": "none"}, "notes_on_the_results": {"notes": ["Within 1.5 eV of the Fermi level the density of states, per eV and atom and averaged over about 0.1 eV, is highest (1.46) at −0.75 eV. It stays above half of that from −2.48 to +0.33 eV, which reaches beyond those 1.5 eV. Within 1.5 eV of the Fermi level it is lowest (0.35) at +0.85 eV."]}, "run_times": {"this_property": ["Our DFT code, r²SCAN single point with density of states (12 atoms, 8×8×8 k-mesh, 15×15×15 k-mesh for the density of states): 52 s on 16 vCPUs (AMD EPYC)."]}}